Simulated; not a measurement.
{"title": "Electromigration barriers: the Al vacancy in Al8Mo3", "crystal": {"formula": "Al8Mo3", "structure": "space group C2/m", "space group": "C2/m (12)", "r²SCAN conventional cell's edges in Å, and its angles": [9.175, 3.632, 10.029, 90.0, 100.899, 90.0]}, "method": "Plane-wave PAW DFT in our DFT code, in a periodic cell of 99 sites, at the perfect crystal's lattice at 0 K, with no spin–orbit coupling or zero-point energy. The learned potential PET-MAD proposed the starting structures, and gives none of the values. Structures and vibrations are r²SCAN's, without spin, with 0.25 eV of Gaussian smearing and k-points about 0.25 Å⁻¹ apart. Energies are single points on an interpolated mesh that is three times as fine, extrapolated from 0.15 eV of smearing to none, each with a search for lower electronic and magnetic states at 0.38 Å⁻¹. PBEsol and RPBE take those structures, scaled to their own volumes of the crystal. The smooth cutoff's middle is 450 eV in r²SCAN and 360 eV in the others. Each energy is corrected to zero pressure, by r²SCAN's stress and bulk modulus. The vibrations of form 2 and the saddle of hop 3 were run separately, in 16 minutes on an H100, and aren't among its listed runs.", "lab_check": "This method missed its lab check. The main method differed from the measured values of 12 energies of vacancies' formation and migration by 12% on average; 5 elements' activation energies of self-diffusion by 3% on average; 5 elements' diffusion coefficients at high temperatures by a factor of 6.9 on average (all too low); 7 tracers' activation energies in compounds by 27% on average (5 too high); and 4 tracers' diffusion coefficients in compounds by a factor of 110 on average (all too low). Those are in Al, Co, Cu, Mo, MoSi2, Ni2Si, Ni3Al, NiAl, TiAl and W, and we found no firm value for Ru, Rh or Ir. Only the compounds' tracers were outside our limits. Compounds were taken as exactly stoichiometric, though a slight excess of one element can move their energies by more than these misses.", "our_tests": "In r²SCAN, in five or six crystals of high symmetry, cells of over twice the size moved 24 single defects' formation energies by 2% on average (0.13 eV at most), and 10 vacancies' barriers by 2% (0.08 eV). One of those cells' 9 searches for an interstitial missed its lowest form, by 0.2 eV. Denser k-points moved such energies by under 1% on average, and prefactors by up to threefold. A second search, on another potential, repeated 20 of 20 defects' barriers, and VASP's single points differed on 13 by under 1% on average (0.04 eV at most). A search can still miss a lower form or route. ", "about": "As this defect travels it carries 1 Al atom the other way. A migration barrier is the highest saddle of the lowest route found on which the defect advances without end, over the lowest form that has the same atoms, which needn't lie on that route. How much it carries depends on its number too, so the activation energy adds its formation energy, with atoms taken from or given to the bulk. That is an effective energy at 300 °C, with the chemical potentials that the bulk's single defects set at the exact composition. Rates are from classical harmonic transition-state theory, with the forms in equilibrium with each other, and are poor for barriers under about 0.15 eV. All methods use r²SCAN's vibrations of all the free atoms, in which any mode under 1.0 THz counts as that, but for a saddle's unstable one. Diffusion is that of a walk on the listed hops. A hop with no prefactor of its own takes that of r²SCAN's limiting one, and a form with no vibrations of its own takes the entropy of r²SCAN's lowest. The walk's count of parallel paths can be threefold off. The temperatures stand for a working chip, an accelerated test and the hottest step in making its wiring, at zero pressure. The current's force isn't calculated here. Since a and c aren't at right angles, a route along either counts for both, by its component, and some other direction in their plane may have a higher barrier. Lengths are in Å, volumes in Å³, charges in e and moments in μB. Bader charges are rough, and are left out where the program found their basins unstable.", "search": {"about": "The potential tried hops of near atoms of either element into an empty site, and of two in a chain where one alone fell back. The defect had to stay within about 5 Å across, with at most three further misplaced atoms or empty sites. It sought no saddle over 7 eV. r²SCAN screened the likely hops by single points, and refined the lowest routes by climbing-image elastic bands.", "on the potential": {"forms": 59, "elastic bands": 86}, "in r²SCAN": {"single points": 14, "relaxations": 3, "elastic bands": 5}}, "supercell": [[0.0, 10.8969, 0.0], [7.2788, 0.0, 9.8477], [6.4837, -5.4485, -9.8477]], "perfect crystal, in r²SCAN": {"Al": {}, "Mo": {}}, "forms, with energies over each method's lowest": [{"form": 1, "energy, eV": {"r²SCAN": 0.0, "PBEsol": 0.0, "RPBE": 0.0}, "in r²SCAN": {"parts": [{"part": "Al vacancy", "site's multiplicity and symmetry": "4, m", "neighbours": {"Mo": "2 at 2.59, 2 at 2.67", "Al": "1 at 2.69, 4 at 2.70, 1 at 2.82, 2 at 2.89"}, "neighbours in the perfect cell": {"Mo": "2 at 2.54, 2 at 2.63", "Al": "1 at 2.77, 2 at 2.79, 2 at 2.82, 1 at 2.87, 1 at 2.92, 1 at 2.94"}}], "structure": {"elements, in order": "Al71Mo27", "positions": [[7.2512, 1.8162, -0.8816], [6.4188, 7.2644, 0.8737], [9.8839, 1.8162, -1.7673], [7.7265, 1.8162, -7.0859], [6.0856, 7.2646, 7.1081], [8.8356, 1.8157, -4.5299], [4.8792, 7.2642, 4.4867], [7.248, -1.8206, -0.8883], [6.491, 3.6404, 0.891], [3.8776, 3.6819, 1.7717], [9.8774, -1.8184, -1.7714], [7.6953, -1.8063, -7.1218], [6.0907, 3.6369, 7.1184], [8.836, -1.8185, -4.5252], [4.9284, 3.6452, 4.4975], [11.8516, 0.0024, -0.8861], [11.0986, 5.4446, 0.8876], [8.4407, 5.4545, 1.7504], [8.0044, 5.4551, 8.0942], [5.7138, 5.5037, 2.6839], [3.3967, 5.4492, -2.7231], [6.9305, 5.4527, 5.32], [9.5056, 5.4504, 4.5059], [7.2479, 5.4528, -0.8884], [6.4911, -0.0081, 0.891], [3.8778, -0.0496, 1.7717], [9.8774, 5.4507, -1.7714], [7.6952, 5.4388, -7.1218], [6.0907, -0.0045, 7.1184], [8.8359, 5.4513, -4.5252], [4.9287, -0.0124, 4.4976], [11.8483, -3.6322, -0.8868], [11.1036, 1.8162, 0.8934], [8.4639, 1.8161, 1.7672], [7.992, 1.8162, 8.0889], [5.7726, 1.8162, 2.72], [3.3891, 1.8161, -2.7153], [6.9337, 1.8163, 5.3324], [9.5087, 1.8161, 4.5077], [2.6709, 3.6477, -0.8669], [1.9999, 9.0084, 0.9265], [5.8204, 3.6255, -8.0675], [5.2887, 3.6355, -1.7571], [10.3658, 3.6357, 2.7266], [7.9776, 3.6304, -2.7347], [4.2457, 3.6317, -4.5091], [6.8297, 3.6366, -5.331], [11.8515, 3.6299, -0.8861], [11.0986, -1.8122, 0.8876], [8.4407, -1.8223, 1.7504], [8.0044, 9.0742, 8.0944], [5.7139, 9.0254, 2.6838], [3.3966, -1.8168, -2.7229], [6.9308, 9.0764, 5.32], [9.5059, -1.8181, 4.506], [2.6711, -0.0154, -0.8668], [1.9999, 5.5209, 0.9262], [5.8205, 0.0067, -8.0675], [5.2887, -0.003, -1.7571], [10.3658, -0.0034, 2.7267], [7.9776, 0.0018, -2.7344], [4.2459, 0.0005, -4.5089], [6.8299, -0.0045, -5.3308], [2.7132, 7.2647, -0.8753], [1.9311, 1.8162, 0.8909], [5.7915, -3.6321, -8.0784], [5.2925, 7.2646, -1.7421], [10.3612, 7.2647, 2.7187], [7.9774, -3.6323, -2.7391], [4.2425, 7.2648, -4.5145], [6.821, -3.6321, -5.338], [0.0115, 7.2647, 0.0029], [6.0848, 1.8162, -3.3597], [7.6557, 7.2646, 3.3497], [0.0008, 3.6331, 0.0021], [6.0914, -1.8194, -3.3726], [7.6649, 3.6368, 3.3638], [4.5985, 5.4253, -0.0337], [10.6827, -0.0034, -3.359], [4.9771, 5.449, -6.486], [0.0009, -0.0007, 0.0022], [6.0914, 5.4517, -3.373], [7.6648, -0.0045, 3.3638], [4.5834, 1.8162, 0.015], [10.6849, -3.6323, -3.3716], [4.9728, 1.8161, -6.4756], [9.177, 3.6319, -0.0017], [8.783, 3.634, 6.483], [3.0667, 9.084, 3.4211], [4.5986, -1.793, -0.0338], [10.6826, 3.6358, -3.3592], [4.9771, -1.8166, -6.4859], [9.177, 0.0005, -0.0017], [8.783, -0.0017, 6.4831], [3.0666, 5.4453, 3.4207], [9.18, -3.6323, -0.0088], [8.7822, 7.2647, 6.4733], [3.0896, 1.8161, 3.3608]]}}}, {"form": 2, "energy, eV": {"r²SCAN": 0.11, "PBEsol": 0.09, "RPBE": 0.14}, "in r²SCAN": {"parts": [{"part": "Al vacancy", "site's multiplicity and symmetry": "4, m"}], "its vibrations' entropy over form 1's, with thermal expansion, in k": 1.0, "its share of these defects at 300 °C": 0.22}}, {"form": 3, "energy, eV": {"r²SCAN": 0.24, "PBEsol": 0.24, "RPBE": 0.25}, "in r²SCAN": {"parts": [{"part": "Al vacancy", "site's multiplicity and symmetry": "4, m"}]}}], "hops, with energies likewise": [{"hop": 1, "from form": 2, "to form": 2, "moves": ["Al goes 2.19 Å, from Al's site to Al's site"], "saddle, eV": {"r²SCAN": 0.77, "PBEsol": 0.64, "RPBE": 0.67}, "r²SCAN Vineyard prefactor from form 1, THz": 17.0}, {"hop": 2, "from form": 3, "to form": 2, "moves": ["Al goes 2.32 Å, from Al's site to Al's site"], "saddle, eV": {"r²SCAN": 0.8, "PBEsol": 0.71, "RPBE": 0.71}, "r²SCAN Vineyard prefactor from form 1, THz": 6.4}, {"hop": 3, "from form": 1, "to form": 2, "moves": ["Al goes 2.59 Å, from Al's site to Al's site"], "saddle, eV": {"r²SCAN": 1.04, "PBEsol": 0.96, "RPBE": 0.94}, "r²SCAN Vineyard prefactor from form 1, THz": 7.7}, {"hop": 4, "from form": 2, "to form": 1, "moves": ["Al goes 2.63 Å, from Al's site to Al's site"], "saddle, eV": {"r²SCAN": 1.15, "PBEsol": 1.03, "RPBE": 1.02}, "r²SCAN Vineyard prefactor from form 1, THz": 9.5}, {"hop": 5, "from form": 1, "to form": 3, "moves": ["Al goes 2.6 Å, from Al's site to Al's site"], "saddle, eV": {"r²SCAN": 1.2, "PBEsol": 1.12, "RPBE": 1.08}, "r²SCAN Vineyard prefactor from form 1, THz": 8.1}], "directions": {"along a": {"the hops in one period of r²SCAN's route, each in some orientation and sense": [4, 3], "limiting hop": {"r²SCAN": 4, "PBEsol": 4, "RPBE": 4}, "migration barrier, eV": {"r²SCAN": 1.15, "PBEsol": 1.03, "RPBE": 1.02, "spread": "0.13 eV, or 13% of their mean size"}, "activation energy, with its formation, eV": {"r²SCAN": 3.28, "PBEsol": 3.14, "RPBE": 2.93, "spread": "0.35 eV, or 11% of their mean size"}, "r²SCAN migration volume": 2.1, "rates": {"r²SCAN unstable mode, i THz": 4.7, "r²SCAN Vineyard prefactor from form 1, in the fixed cell, THz": 9.5, "prefactor with thermal expansion, as used, THz": 18.0, "log10 of the passages over one such saddle each way, per second, over the number of defects in the lowest form": {"100 °C": {"r²SCAN": -2.3, "PBEsol": -0.6, "RPBE": -0.5, "spread": 1.8}, "300 °C": {"r²SCAN": 3.2, "PBEsol": 4.2, "RPBE": 4.3, "spread": 1.1}, "400 °C": {"r²SCAN": 4.7, "PBEsol": 5.6, "RPBE": 5.7, "spread": 1.0}}}, "log10 of the defect's own diffusion coefficient at 300 °C, in cm²/s": {"r²SCAN": -11.4, "PBEsol": -10.6, "RPBE": -10.3}, "limiting saddle, in r²SCAN": {"moving atoms": [{"element": "Al", "off the straight line": 0.25, "neighbours": {"Al": "2 at 2.45, 1 at 2.96", "Mo": "2 at 2.57, 1 at 3.00"}}], "structure": {"elements, in order": "Al71Mo27", "positions": [[6.4978, 7.2646, 0.8893], [3.888, 7.2646, 1.7711], [8.4862, 1.8162, -1.5161], [7.6855, 1.8161, -7.1172], [6.0244, 7.2646, 7.1177], [8.8358, 1.8161, -4.4547], [4.9052, 7.2646, 4.5267], [7.2654, -1.8052, -0.8488], [6.567, 3.4827, 0.791], [3.9114, 3.633, 1.7719], [9.9006, -1.7998, -1.7409], [7.6788, -1.8211, -7.1321], [6.065, 3.651, 7.127], [8.8693, -1.8798, -4.5477], [4.9417, 3.6431, 4.5286], [11.7812, 0.0513, -0.8972], [11.101, 5.4493, 0.8917], [8.4432, 5.45, 1.7752], [7.9512, 5.4514, 8.0766], [5.7915, 5.4171, 2.6954], [3.3938, 5.4311, -2.7106], [6.9234, 5.4546, 5.3378], [9.5066, 5.4419, 4.5185], [7.2654, 5.4375, -0.8489], [6.567, 0.1496, 0.791], [3.9114, -0.0007, 1.7719], [9.9006, 5.4322, -1.7409], [7.6788, 5.4534, -7.1321], [6.065, -0.0187, 7.127], [8.8693, 5.5121, -4.5477], [4.9417, -0.0107, 4.5286], [11.8468, -3.6323, -0.8794], [11.0797, 1.8161, 0.8935], [8.4999, 1.8161, 1.7452], [7.9796, 1.8161, 8.0812], [5.7878, 1.8162, 2.7272], [3.4169, 1.8162, -2.7], [6.9346, 1.8161, 5.3443], [9.5154, 1.8162, 4.5212], [2.6729, 3.629, -0.8899], [1.919, 9.0838, 0.884], [5.7629, 3.6293, -8.0876], [5.4043, 3.5648, -1.7179], [10.3755, 3.6357, 2.7286], [7.9577, 3.8011, -2.8437], [4.2571, 3.6243, -4.4987], [6.8222, 3.644, -5.3584], [11.7812, 3.581, -0.8972], [11.101, -1.8169, 0.8917], [8.4432, -1.8177, 1.7752], [7.9512, 9.0778, 8.0766], [5.7915, 9.112, 2.6954], [3.3938, -1.7988, -2.7106], [6.9234, 9.0746, 5.3378], [9.5066, -1.8096, 4.5185], [2.6729, 0.0033, -0.89], [1.919, 5.4454, 0.8841], [5.7629, 0.003, -8.0876], [5.4044, 0.0675, -1.7179], [10.3755, -0.0034, 2.7286], [7.9578, -0.1688, -2.8436], [4.2572, 0.0081, -4.4987], [6.8222, -0.0117, -5.3584], [2.6617, 7.2646, -0.8896], [1.92, 1.8161, 0.8786], [5.7769, -3.6323, -8.0809], [5.2965, 7.2646, -1.7386], [10.3646, 7.2646, 2.7348], [7.9744, -3.6323, -2.7026], [4.2253, 7.2646, -4.4984], [6.8066, -3.6323, -5.3327], [-0.0019, 7.2646, 0.004], [6.1572, 1.8162, -3.4039], [7.6591, 7.2646, 3.376], [-0.0013, 3.6313, 0.004], [6.0609, -1.8292, -3.3585], [7.6739, 3.6233, 3.3792], [4.586, 5.4399, -0.0041], [10.6436, 0.0103, -3.3599], [4.9829, 5.4519, -6.47], [-0.0013, 0.001, 0.0039], [6.0609, 5.4616, -3.3585], [7.6739, 0.009, 3.3792], [4.5137, 1.8161, 0.017], [10.6819, -3.6323, -3.3561], [4.9909, 1.8162, -6.4657], [9.2264, 3.6919, 0.0773], [8.7785, 3.6319, 6.4842], [3.0807, 9.0891, 3.3632], [4.586, -1.8076, -0.004], [10.6437, 3.622, -3.36], [4.9829, -1.8196, -6.47], [9.2264, -0.0596, 0.0773], [8.7785, 0.0004, 6.4842], [3.0807, 5.4401, 3.3631], [9.1732, -3.6323, 0.0144], [8.7781, 7.2646, 6.4805], [3.0867, 1.8161, 3.3564]]}}}, "along b": {"the hops in one period of r²SCAN's route, each in some orientation and sense": [1, 1], "limiting hop": {"r²SCAN": 1, "PBEsol": 1, "RPBE": 1}, "migration barrier, eV": {"r²SCAN": 0.77, "PBEsol": 0.64, "RPBE": 0.67, "spread": "0.13 eV, or 19% of their mean size"}, "form 1 isn't on this route, whose barrier from its own lowest form is, in eV": {"r²SCAN": 0.66, "PBEsol": 0.55, "RPBE": 0.53}, "activation energy, with its formation, eV": {"r²SCAN": 2.9, "PBEsol": 2.75, "RPBE": 2.59, "spread": "0.31 eV, or 11% of their mean size"}, "r²SCAN migration volume": 0.7, "rates": {"r²SCAN unstable mode, i THz": 4.1, "r²SCAN Vineyard prefactor from form 1, in the fixed cell, THz": 17.0, "prefactor with thermal expansion, as used, THz": 21.0, "log10 of the passages over one such saddle each way, per second, over the number of defects in the lowest form": {"100 °C": {"r²SCAN": 2.9, "PBEsol": 4.7, "RPBE": 4.3, "spread": 1.8}, "300 °C": {"r²SCAN": 6.5, "PBEsol": 7.7, "RPBE": 7.4, "spread": 1.2}, "400 °C": {"r²SCAN": 7.6, "PBEsol": 8.6, "RPBE": 8.3, "spread": 1.0}}}, "log10 of the defect's own diffusion coefficient at 300 °C, in cm²/s": {"r²SCAN": -8.8, "PBEsol": -7.8, "RPBE": -8.0}, "limiting saddle, in r²SCAN": {"moving atoms": [{"element": "Al", "off the straight line": 0.0, "neighbours": {"Mo": "2 at 2.56", "Al": "2 at 2.64, 2 at 2.78, 2 at 2.95"}}], "structure": {"elements, in order": "Al71Mo27", "positions": [[6.5022, 7.2504, 0.8708], [3.9051, 7.2629, 1.7685], [9.8328, 1.8164, -1.734], [7.6897, 1.8132, -7.1132], [6.0756, 7.2648, 7.1174], [8.839, 1.816, -4.492], [4.9411, 7.2306, 4.4743], [7.2603, -1.8019, -0.8709], [6.8813, 2.7242, 0.0], [3.9299, 3.6321, 1.7341], [9.8574, -1.8144, -1.7686], [7.6869, -1.8162, -7.1174], [6.0728, 3.6353, 7.1132], [8.8213, -1.7821, -4.4743], [4.9235, 3.6325, 4.492], [11.8364, -0.0013, -0.8819], [11.1, 5.4524, 0.8913], [8.4152, 5.3931, 1.7431], [7.9738, 5.4511, 8.0749], [5.8199, 5.3483, 2.618], [3.3793, 5.4651, -2.7253], [6.9311, 5.4568, 5.3275], [9.507, 5.4578, 4.5092], [7.2103, 5.3636, -0.8145], [6.5522, 0.0848, 0.8145], [3.9228, 0.0055, 1.7887], [9.8397, 5.443, -1.7887], [7.6877, 5.4549, -7.1096], [6.0747, -0.0065, 7.1096], [8.8287, 5.4188, -4.4838], [4.9338, 0.0296, 4.4838], [11.834, -3.6371, -0.8914], [11.119, 1.8166, 0.8872], [8.5771, 1.8338, 1.8225], [7.9771, 1.8142, 8.0728], [5.8334, 1.9012, 2.6304], [3.3756, 1.7965, -2.7269], [6.9319, 1.807, 5.3308], [9.517, 1.8047, 4.5137], [2.6435, 3.6319, -0.8872], [1.9285, 9.0856, 0.8914], [5.7855, 3.6343, -8.0728], [5.1855, 3.6146, -1.8225], [10.3869, 3.652, 2.7269], [7.9291, 3.5472, -2.6304], [4.2456, 3.6438, -4.5137], [6.8305, 3.6415, -5.3308], [11.8484, 3.635, -0.8871], [11.0895, -1.8188, 0.8854], [8.4597, -1.822, 1.7625], [7.9796, 9.0798, 8.081], [5.7968, 9.0991, 2.6996], [3.4017, -1.8067, -2.723], [6.925, 9.0737, 5.322], [9.5096, -1.8217, 4.5085], [2.6625, -0.0039, -0.8913], [1.9261, 5.4498, 0.8819], [5.7888, -0.0026, -8.0749], [5.3473, 0.0554, -1.7432], [10.3831, -0.0166, 2.7253], [7.9425, 0.1003, -2.618], [4.2555, -0.0093, -4.5092], [6.8314, -0.0083, -5.3275], [2.673, 7.2673, -0.8854], [1.9141, 1.8136, 0.8871], [5.7829, -3.6313, -8.081], [5.3028, 7.2705, -1.7625], [10.3608, 7.2552, 2.7229], [7.9657, -3.6506, -2.6996], [4.2528, 7.2702, -4.5085], [6.8375, -3.6252, -5.322], [0.0084, 7.2662, 0.0029], [6.0569, 1.8272, -3.4392], [7.6652, 7.2522, 3.3544], [-0.0084, 3.6308, -0.0029], [6.0973, -1.8037, -3.3544], [7.7056, 3.6213, 3.4392], [4.5494, 5.4698, -0.0346], [10.6781, 0.0075, -3.3583], [4.9893, 5.4557, -6.4747], [0.0, 0.0, 0.0], [6.0893, 5.4447, -3.3636], [7.6732, 0.0038, 3.3636], [4.4964, 1.7934, -0.0138], [10.6744, -3.6321, -3.3691], [4.9892, 1.8145, -6.4702], [9.2661, 3.6551, 0.0137], [8.7733, 3.634, 6.4702], [3.0881, 9.0806, 3.3691], [4.5899, -1.802, -0.0059], [10.681, 3.6207, -3.3655], [4.982, -1.8215, -6.4791], [9.2131, -0.0213, 0.0345], [8.7732, -0.0072, 6.4747], [3.0845, 5.441, 3.3583], [9.1726, -3.6464, 0.0059], [8.7805, 7.27, 6.4791], [3.0815, 1.8278, 3.3655]]}}}, "along c": {"note": "In r²SCAN the lowest routes run no nearer than 79° to this direction, and count by their component. To go straight that way takes a higher hop.", "the hops in one period of r²SCAN's route, each in some orientation and sense": [4, 3], "limiting hop": {"r²SCAN": 4, "PBEsol": 4, "RPBE": 4}, "energies and rates": "the same as along a", "log10 of the defect's own diffusion coefficient at 300 °C, in cm²/s": {"r²SCAN": -12.9, "PBEsol": -12.0, "RPBE": -11.8}}}, "for reference, copper's vacancy, calculated alike": {"migration barrier, eV": {"r²SCAN": 0.81, "PBEsol": 0.82, "RPBE": 0.69}, "activation energy, with its formation, eV": {"r²SCAN": 1.96, "PBEsol": 2.07, "RPBE": 1.68}}, "run_times": ["r²SCAN relaxation of the crystal, and its stresses in each functional, in our DFT code (11 atoms): 208 s on 16 vCPUs (AMD EPYC).", "r²SCAN relaxation in our DFT code, 3 runs (98 to 99 atoms): 7 to 8 s each on one H200.", "r²SCAN single point, with a search for lower electronic states, in our DFT code, 2 runs (98 to 99 atoms): 14 to 33 s each on one H200.", "PBEsol single point, with a search for lower electronic states, in our DFT code, 2 runs (98 to 99 atoms): 11 s each on one H200.", "RPBE single point, with a search for lower electronic states, in our DFT code, 2 runs (98 to 99 atoms): 11 to 12 s each on one H200.", "r²SCAN vibrations in our DFT code, 2 runs (99 atoms): 23 to 25 s each on one H200.", "search for forms and paths on a learned potential (98 atoms): 545 s on 16 vCPUs (AMD EPYC).", "r²SCAN single points on proposed structures in our DFT code, 3 runs (98 atoms): 7 to 11 s each on one H200.", "r²SCAN climbing-image elastic band in our DFT code, 5 runs (98 atoms): 156 to 1,607 s each on 16 vCPUs (AMD EPYC, Intel Xeon).", "r²SCAN relaxation in our DFT code (98 atoms): 45 s on 16 vCPUs (AMD EPYC).", "r²SCAN single point, with a search for lower electronic states, in our DFT code, 7 runs (98 atoms): 179 to 1,222 s each on 16 vCPUs (AMD EPYC, Intel Xeon).", "PBEsol single point, with a search for lower electronic states, in our DFT code, 7 runs (98 atoms): 65 to 209 s each on 16 vCPUs (AMD EPYC, Intel Xeon).", "RPBE single point, with a search for lower electronic states, in our DFT code, 7 runs (98 atoms): 70 to 394 s each on 16 vCPUs (AMD EPYC, Intel Xeon).", "r²SCAN vibrations, for some of the atoms, in our DFT code, 28 runs (98 atoms): 62 to 96 s each on one H100."]}